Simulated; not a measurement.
{"series": "Pairs of an interstitial Ga with a defect on a site of Ga in β-Ga2O3, at the charge 0", "what_changes": "the partner", "about": "These values are gathered from the members' own records, and the series may have further members that aren't given here. A pair of members is compared in the methods that have both. The methods disagree on it if two put it in opposite orders, each by more than any stated margin, and it's otherwise too close to tell if one is within that margin. Signs are counted likewise. A percentage is null where the mean size is within the margin. Agreement between methods doesn't show that they're right.", "quantities": [{"quantity": "the relaxation volume, in Å³", "methods_and_checks": ["Plane-wave PAW DFT, from supercells' stresses, with each method on its own lattice. Against measurements, and as a share of their mean size, HSE06 missed the volumes of 12 dopants in Si, Ge, GaAs and diamond by 20% on average, the pressure shifts of 16 levels in Si, Ge, GaAs and InP by 19%, and the traceless dipoles of 6 defects in Si and diamond by 26%, with every clear sign right. Most of those levels' shifts are largely the band's own. No other host was checked, and so no oxide or nitride."], "members": [{"member": "Ca on a site of Ga", "HSE06": 32.2, "DD-r²SCAN": 31.2, "r²SCAN": 32.1}, {"member": "Mg on a site of Ga", "HSE06": 23.7, "DD-r²SCAN": 23.0, "r²SCAN": 23.8}], "agreement": {"margin": 0.7, "all methods": {"on_each_member's_sign": {"agree": 2, "disagree": 0}, "on_each_pair's_order": {"agree": 1, "disagree": 0}}, "DD-r²SCAN against HSE06": {"on_each_member's_sign": {"agree": 2, "disagree": 0}, "on_each_pair's_order": {"agree": 1, "disagree": 0}, "mean_difference": -0.85, "mean_absolute_difference_as_percent_of_the_mean_size": 3.0, "mean_absolute_difference_in_changes_between_members_as_percent_of_their_mean_size": 3.5}, "r²SCAN against HSE06": {"on_each_member's_sign": {"agree": 2, "disagree": 0}, "on_each_pair's_order": {"agree": 1, "disagree": 0}, "mean_difference": 0.0, "mean_absolute_difference_as_percent_of_the_mean_size": 0.4, "mean_absolute_difference_in_changes_between_members_as_percent_of_their_mean_size": 2.4}}}]}